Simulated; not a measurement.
{"formula": "Ca2Cu3As4", "space_group": "Ibam", "property": "orbital make-up of the electronic states", "method": {"name": "r²SCAN, with Löwdin's projections of the states", "program": "our DFT code", "known_error": "In our tests on 61 crystals, our DFT code and VASP agreed within 0.05 eV on a centre and 1 point on a share nine times in ten, but another choice of orbitals often changes a share by 10 to 60% of itself, and typically moves a centre by 0.1 eV, or by 0.3 for an early metal's d and 0.7 for a metal's p."}, "notes": ["Our DFT code projects the states on free atoms' orbitals, made orthogonal by Löwdin's method, and our own script averages over energy, so counts and shares are approximate.", "A shell's centre is the mean energy of the middle 80% of its filled states, over all its element's atoms, and its marks are the means around their 10% and 90% points. Its count includes its share of the bonds, so a formally empty shell has one too.", "Energies are from the Fermi level, and states are counted down to −12 eV, or −17 for As 4s and As 4p. A shell may have gaps between its marks, so its centre is a mean and needn't be a level. Weight in a distant band can pull a mark far out, and the centre too.", "Densities of states are of both spins, and are converged to about 5%, except beside narrow peaks and in dips. Those at the Fermi level are averaged over about 0.1 eV, so beside a steep edge they take in its tail.", "The rest of the states lies in shells that aren't named, such as most elements' outer s, or in no orbital, as between the atoms. Most metals' empty p shells aren't projected on, so their neighbours' counts and shares take in part of that weight.", "The empty d shell of Ca is projected on for the shares, and not for the counts.", "The d shell of Ca is wide enough to take in part of the neighbours' states, so its weight at the Fermi level can be too high."], "structure": {"cell": {"a": 5.778, "b": 11.519, "c": 10.154}, "sites": [["Ca", "8j", 0.2509, 0.1259, 0], ["Cu", "4a", 0, 0, 0.25], ["Cu", "8g", 0, 0.244, 0.25], ["As", "16k", 0.2374, 0.3796, 0.1234]], "relaxed_in": "r²SCAN", "starting_structure": "a guess, made by putting other elements into another crystal's structure, and relaxing or resizing it with learned potentials"}, "values": {"filled_shells": {"Cu 3d": {"electrons_per_atom": 9.7, "centre_eV": -3.47, "lower_mark_eV": -4.6, "upper_mark_eV": -2.1}, "As 4s": {"electrons_per_atom": 1.7, "centre_eV": -11.51, "lower_mark_eV": -13.1, "upper_mark_eV": -5.9}, "As 4p": {"electrons_per_atom": 4.1, "centre_eV": -3.65, "lower_mark_eV": -6.4, "upper_mark_eV": -1.0}}, "states_at_the_fermi_level_per_eV_per_atom": 0.21, "mean_states_per_eV_per_atom_in_ranges_from_the_fermi_level": {"−1.5 to 0 eV": 0.35, "−0.3 to 0 eV": 0.23, "0 to 0.3 eV": 0.2, "0 to 1.5 eV": 0.28}, "shares_at_the_fermi_level_percent": {"As 4p": 61, "Cu 3d": 16, "Ca 3d": 10, "As 4s": 4, "the rest": 8}, "states_at_the_fermi_level_per_eV_per_atom_of_its_element": {"Ca 3d": 0.096, "Cu 3d": 0.1, "As 4s": 0.02, "As 4p": 0.29}}, "ground_state": {"method": "r²SCAN", "program": "our DFT code", "energy_above_hull_meV_per_atom": 0, "magnetic_order": "none"}, "notes_on_the_results": {"notes": ["Within 1.5 eV of the Fermi level the density of states, per eV and atom and averaged over about 0.1 eV, is highest (0.62) at −1.45 eV. Within 1.5 eV of the Fermi level it is lowest (0.14) at +0.40 eV."]}, "run_times": {"this_property": ["Our DFT code, r²SCAN single point with density of states, 2 runs (18 atoms, 7×7×7 k-mesh, 13×13×13 k-mesh for the density of states): 1.9 to 2.8 min each on 16 vCPUs (Intel Xeon).", "Of these, the runs added for the analysis of the shells (methods run: r²SCAN) used 45 vCPU-minutes.", "Of these, the runs added for the analysis of the Fermi level (methods run: r²SCAN) used 31 vCPU-minutes.", "A calculation may also rest on runs that weren't added for it."]}}